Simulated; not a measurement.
{"property": "nucleation of a metal on a surface: a small cluster, flat against heaped", "metal": "Cu", "atoms": 4, "substrate": "bare MgO(100)", "series": ["Cu clusters on bare MgO(100), by the number of atoms", "Clusters of 4 atoms on bare MgO(100), by the metal", "Clusters of 4 Cu atoms, by the substrate"], "slab": "The slab was cut from the bulk crystal, with 3 planes, of which the lowest is held. Its back is bare and relaxed. Its cell has 96 atoms.", "method": "Plane-wave PAW DFT, with a dipole correction, a 2×2 k-mesh shifted off Γ and 0.03 eV of Gaussian smearing, from which the energies are extrapolated to none. r²SCAN+rVV10 (cutoff 570 eV) chose the structures. PBEsol (510 eV) and rev-vdW-DF2 (510 eV) relaxed those again wherever they give a value, with no wider search. All are on r²SCAN+rVV10's lattice. HSE06+D3(BJ) (510 eV) gives single points on r²SCAN+rVV10's structures. In the DFT code each final energy had a search for lower electronic states with collinear spins, which doesn't try every magnetic order. There is no spin–orbit, zero-point or thermal term, and no vibrations were calculated. The free atom is in each method's lowest state, which needn't be the real atom's.", "search": "The learned potentials PET-MAD-S v1.6.0 and PET-OMat-S v1.0.0 (with D3) and a third one relaxed 450 random, grown and altered starts, and any that split or came within 4.3 Å of its periodic image was dropped. r²SCAN+rVV10 at 450 eV on a 1×1 k-mesh shifted off Γ began to relax 19 of their low structures, and went on with 7, of which 3 had the full settings. A potential also chose some of the relaxations' steps, but every structure here ends on DFT's own forces (at most 0.06 eV/Å, or 0.08 in the other relaxed methods).", "definitions": "A cluster is heaped if an atom sits on top of others, or stands over 1.2 Å above one and clearly further from the slab, so an upright one counts. Any other is called flat, and can be tilted, puckered or even three-dimensional. Either may be a saddle. One under which a bond of the slab has parted counts apart, as reacted. Reactions, alloying and defects weren't searched for. But for their difference, the energies are of the lower of flat and heaped, and a positive binding is a gain.", "known_errors": "This method missed our own marks against measurements. In r²SCAN+rVV10, dimers' binding on metals had a median error of 47% (0.09 eV; always guessing the measured median gives 34%), too strong in 6 of 14, with the right sign in 10 of 11 changes over 0.1 eV. Lone atoms' binding, nearly all on metals, had a median error of 26% (0.53 eV; always guessing the measured median gives 15%), too strong in 21 of 26, with the right sign in 48 of 62 changes over 0.1 eV. Whether the flat cluster of six is the lower gave the observed wetting in 50 of 59 pairs, and wrongly said 'wets' in 9 and 'does not wet' in 0, while guessing that metals alone are wetted gets 50. No nitride, silica or passivated face was among these. A search of twice the effort from another seed, on 25 random pairs of this sort, ended over 0.1 eV lower for 8 of 129 structures and as much higher for 1 (by at most 1.2 eV, or 11% of that one's binding against free atoms). It found 6 forms that the first hadn't, and missed 3. With a denser mesh (and a metal one layer thicker) or a wider sheet, the binding per atom of 12 clusters of four against free atoms moved by at most 0.09 eV (2%). Heaped less flat moved by at most 0.11 eV (10% of its mean size), but for one case whose new search missed the lowest heap, by 2.0 eV.", "note": "Its flat form's atoms differ in height by 0.9 Å, so that form isn't a level layer.", "energies_eV": {"heaped less flat, for the whole cluster (positive if flat is lower)": {"r²SCAN+rVV10": -0.14, "PBEsol": -0.14, "rev-vdW-DF2": -0.16, "HSE06+D3(BJ)": -0.01}, "binding per atom, against lone adatoms": {"r²SCAN+rVV10": 1.03, "PBEsol": 1.16, "rev-vdW-DF2": 1.06, "HSE06+D3(BJ)": 0.95}, "binding of the last atom, against a lone adatom": {"r²SCAN+rVV10": 1.63, "PBEsol": 1.84, "rev-vdW-DF2": 1.73}, "energy per atom over the bulk metal": {"r²SCAN+rVV10": 1.74, "PBEsol": 1.69, "rev-vdW-DF2": 1.49}, "binding per atom, against free atoms": {"r²SCAN+rVV10": 2.39, "PBEsol": 2.39, "rev-vdW-DF2": 2.11, "HSE06+D3(BJ)": 2.05}, "binding against two clusters, of 2 and 2 atoms": {"r²SCAN+rVV10": 1.44, "PBEsol": 1.41, "rev-vdW-DF2": 1.05, "HSE06+D3(BJ)": 1.04}}, "agreement_on_the_sign": {"heaped less flat, for the whole cluster (positive if flat is lower)": "too close to tell, as a value is within 0.05 eV of zero", "binding per atom, against lone adatoms": "all 4 methods agree"}, "structures_in_r²SCAN+rVV10": {"surface_cell_ang": [[11.87, 0.0], [0.0, 11.87]], "flat": {"shape": "three-dimensional", "raised_atoms": 0, "distances_between_neighbours_ang": [2.31, 2.34, 2.34, 2.34, 2.34], "each_atom's_nearest_in_the_slab_ang": ["O 1.95", "O 1.95", "Mg 2.85", "Mg 2.87"], "heights_over_the_clean_slab's_highest_atom_but_H_ang": [1.97, 1.97, 2.89, 2.91], "largest_move_of_a_slab_atom_but_H_ang": 0.14, "bader_charge_e": -0.29, "atoms'_Hirshfeld_moments_muB": [0.0, 0.0, 0.0, 0.0], "moment_of_the_cell_muB": 0.0, "highest_filled_and_lowest_empty_level_on_the_mesh_from_the_vacuum_eV": [-4.23, -2.85], "binding_within_the_cluster_lifted_off_and_frozen_eV": 6.39, "binding_of_that_frozen_cluster_to_the_slab_eV": 3.04, "distance_to_its_periodic_image_ang": 8.3, "atoms_from_its_middle_ang": ["Cu 0.00 1.16 -0.46", "Cu 0.00 -1.16 -0.46", "Cu -1.81 0.00 0.45", "Cu 1.80 0.00 0.47"], "nearest_slab_atoms_ang": ["O 0.00 1.55 -2.37", "O 0.00 -1.55 -2.38", "Mg -1.60 0.00 -2.39", "Mg 1.60 0.00 -2.39", "Mg -1.52 -3.00 -2.46", "Mg 1.53 -3.00 -2.46", "Mg -1.52 3.01 -2.46", "Mg 1.53 3.01 -2.46"]}, "heaped": {"shape": "planar", "raised_atoms": 2, "distances_between_neighbours_ang": [2.26, 2.28, 2.29, 2.38, 2.49], "each_atom's_nearest_in_the_slab_ang": ["O 1.90", "O 4.04", "O 1.99", "Mg 3.96"], "heights_over_the_clean_slab's_highest_atom_but_H_ang": [1.89, 3.82, 1.98, 3.78], "largest_move_of_a_slab_atom_but_H_ang": 0.09, "bader_charge_e": -0.28, "atoms'_Hirshfeld_moments_muB": [0.0, 0.0, 0.0, 0.0], "moment_of_the_cell_muB": 0.0, "highest_filled_and_lowest_empty_level_on_the_mesh_from_the_vacuum_eV": [-4.11, -2.39], "binding_within_the_cluster_lifted_off_and_frozen_eV": 6.73, "binding_of_that_frozen_cluster_to_the_slab_eV": 2.85, "distance_to_its_periodic_image_ang": 8.4, "atoms_from_its_middle_ang": ["Cu -0.11 0.60 -0.98", "Cu 0.03 -0.55 0.96", "Cu -0.15 -1.88 -0.89", "Cu 0.23 1.82 0.91"], "nearest_slab_atoms_ang": ["O -0.20 0.72 -2.87", "O -0.19 -2.30 -2.83", "Mg 1.38 -0.79 -2.89", "Mg -1.75 -0.79 -2.89", "Mg 1.33 2.24 -2.87", "Mg -1.70 2.24 -2.89", "Mg 1.33 -3.79 -2.90", "Mg -1.70 -3.79 -2.90"]}}, "states_in_HSE06+D3(BJ)": {"flat": {"moment_of_the_cell_muB": 0.0, "highest_filled_and_lowest_empty_level_on_the_mesh_from_the_vacuum_eV": [-4.26, -2.38]}, "heaped": {"moment_of_the_cell_muB": 0.0, "highest_filled_and_lowest_empty_level_on_the_mesh_from_the_vacuum_eV": [-4.15, -2.01]}, "clean slab": {"band_edges_from_the_vacuum_on_a_2x2_mesh_through_Gamma_eV": [-6.11, -1.22]}, "D3's_part_of_heaped_less_flat_which_can_jump_with_coordination_eV": 0.19}, "lone_adatom": {"binding_against_the_free_atom_eV": {"r²SCAN+rVV10": 1.36, "PBEsol": 1.23, "rev-vdW-DF2": 1.05, "HSE06+D3(BJ)": 1.1}, "in_r²SCAN+rVV10": {"each_atom's_nearest_in_the_slab_ang": ["O 1.91"], "heights_over_the_clean_slab's_highest_atom_but_H_ang": [1.96], "largest_move_of_a_slab_atom_but_H_ang": 0.06, "bader_charge_e": -0.15, "atoms'_Hirshfeld_moments_muB": [0.8], "moment_of_the_cell_muB": 1.0, "highest_filled_and_lowest_empty_level_on_the_mesh_from_the_vacuum_eV": [-4.04, -2.57]}}, "free_atom's_unpaired_electrons": {"r²SCAN+rVV10": 1.0, "PBEsol": 1.0, "rev-vdW-DF2": 1.0, "HSE06+D3(BJ)": 1.0}, "bulk_metal_cohesive_energy_eV": {"r²SCAN+rVV10": 4.14, "PBEsol": 4.08, "rev-vdW-DF2": 3.6}, "clean_slab_in_r²SCAN+rVV10": {"band_edges_from_the_vacuum_on_a_2x2_mesh_through_Gamma_eV": [-5.46, -1.36]}, "other_runs": "Those of the lone adatom, the clean slab and the other references are in this pair's record of two atoms, and each smaller cluster's in its own.", "run_times": ["relaxations with a learned potential, and not DFT, 5 runs (100 atoms): 1 to 17 s each on one shared H100.", "search for a cluster's structures on the learned potential PET-MAD-S v1.6.0 (100 atoms): 353 s on 8 vCPUs (AMD EPYC).", "search for a cluster's structures on the learned potential PET-OMat-S v1.0.0 (100 atoms): 314 s on 8 vCPUs (Intel Xeon).", "r²SCAN+rVV10 points of a first look at a cluster, in the DFT code, 9 runs (100 atoms): 121 to 288 s each on 8 vCPUs (AMD EPYC, Intel Xeon).", "r²SCAN+rVV10 points of a first look at a cluster (first steps chosen on PET-MAD-S v1.6.0, corrected to them), in the DFT code, 7 runs (100 atoms): 170 to 287 s each on 8 vCPUs (AMD EPYC, Intel Xeon).", "r²SCAN+rVV10 points of a first look at a cluster (first steps chosen on PET-OMat-S v1.0.0, corrected to them), in the DFT code, 3 runs (100 atoms): 227 to 359 s each on 8 vCPUs (Intel Xeon).", "r²SCAN+rVV10 points that relax a cluster (first steps chosen on PET-MAD-S v1.6.0, corrected to them), in the DFT code, 5 runs (100 atoms): 37 to 369 s each on 8 vCPUs (AMD EPYC).", "r²SCAN+rVV10 points that relax a cluster, in the DFT code, 2 runs (100 atoms): 60 to 101 s each on 8 vCPUs (AMD EPYC, Intel Xeon).", "r²SCAN+rVV10 points that relax a cluster, with the search for lower states (first steps chosen on PET-MAD-S v1.6.0, corrected to them), in the DFT code, 2 runs (100 atoms): 340 to 729 s each on 16 vCPUs (AMD EPYC, Intel Xeon).", "r²SCAN+rVV10 points that relax a cluster, with the search for lower states, in the DFT code (100 atoms): 345 s on 16 vCPUs (AMD EPYC).", "PBEsol points that relax a cluster, with the search for lower states (first steps chosen on PET-MAD-S v1.6.0, corrected to them), in the DFT code (100 atoms): 122 s on 16 vCPUs (AMD EPYC).", "rev-vdW-DF2 points that relax a cluster, with the search for lower states (first steps chosen on PET-MAD-S v1.6.0, corrected to them), in the DFT code (100 atoms): 128 s on 16 vCPUs (AMD EPYC).", "HSE06+D3(BJ) single point of a cluster on its slab, with the search for lower states, in the DFT code, 2 runs (100 atoms): 49 to 53 s each on one H200.", "r²SCAN+rVV10 single points of a cluster lifted off its slab, with the search for lower states, in the DFT code, 2 runs (4 atoms): 114 to 145 s each on 8 vCPUs (AMD EPYC, Intel Xeon).", "PBEsol points that relax a cluster, with the search for lower states, in the DFT code (100 atoms): 193 s on 16 vCPUs (Intel Xeon).", "rev-vdW-DF2 points that relax a cluster, with the search for lower states, in the DFT code (100 atoms): 111 s on 16 vCPUs (AMD EPYC)."]}